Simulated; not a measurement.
{"formula": "La2PdAl6Si4", "space_group": "R-3m", "property": "orbital make-up of the electronic states", "method": {"name": "r²SCAN, with Löwdin's projections of the states", "program": "our DFT code", "known_error": "In our tests on 61 crystals, our DFT code and VASP agreed within 0.05 eV on a centre and 1 point on a share nine times in ten, but another choice of orbitals often changes a share by 10 to 60% of itself, and typically moves a centre by 0.1 eV, or by 0.3 for an early metal's d and 0.7 for a metal's p."}, "notes": ["Our DFT code projects the states on free atoms' orbitals, made orthogonal by Löwdin's method, and our own script averages over energy, so counts and shares are approximate.", "A shell's centre is the mean energy of the middle 80% of its filled states, over all its element's atoms, and its marks are the means around their 10% and 90% points. Its count includes its share of the bonds, so a formally empty shell has one too.", "Energies are from the Fermi level, and states are counted down to −12 eV, or −17 for La 5d, Al 3p and Si 3p. A shell may have gaps between its marks, so its centre is a mean and needn't be a level. Weight in a distant band can pull a mark far out, and the centre too.", "Densities of states are of both spins, and are converged to about 5%, except beside narrow peaks and in dips. Those at the Fermi level are averaged over about 0.1 eV, so beside a steep edge they take in its tail.", "The rest of the states lies in shells that aren't named, such as most elements' outer s, or in no orbital, as between the atoms. Most metals' empty p shells aren't projected on, so their neighbours' counts and shares take in part of that weight.", "The d shell of La is wide enough to take in part of the neighbours' states, so its weight in the filled states and at the Fermi level can be too high.", "The f shell of La is empty in the free atom, so its count is mixed in from other states, and its weight in the filled states and at the Fermi level depends much on the projection."], "values": {"filled_shells": {"La 5d": {"electrons_per_atom": 2.2, "centre_eV": -2.74, "lower_mark_eV": -7.2, "upper_mark_eV": -0.6}, "La 4f": {"electrons_per_atom": 0.2, "centre_eV": -1.94, "lower_mark_eV": -5.1, "upper_mark_eV": -0.3}, "Pd 4d": {"electrons_per_atom": 9.3, "centre_eV": -4.62, "lower_mark_eV": -5.8, "upper_mark_eV": -3.1}, "Al 3p": {"electrons_per_atom": 2.0, "centre_eV": -4.14, "lower_mark_eV": -9.0, "upper_mark_eV": -1.1}, "Si 3p": {"electrons_per_atom": 3.1, "centre_eV": -3.08, "lower_mark_eV": -6.0, "upper_mark_eV": -1.3}}, "states_at_the_fermi_level_per_eV_per_atom": 0.25, "mean_states_per_eV_per_atom_in_ranges_from_the_fermi_level": {"−1.5 to 0 eV": 0.27, "−0.3 to 0 eV": 0.23, "0 to 0.3 eV": 0.29, "0 to 1.5 eV": 0.48}, "shares_at_the_fermi_level_percent": {"La 5d": 31, "Al 3p": 28, "Si 3p": 17, "La 4f": 4, "Pd 4d": 2, "the rest": 18}, "states_at_the_fermi_level_per_eV_per_atom_of_its_element": {"La 5d": 0.5, "La 4f": 0.066, "Pd 4d": 0.071, "Al 3p": 0.15, "Si 3p": 0.14}}, "structure": {"cell": {"a": 4.192, "c": 53.072}, "sites": [["La", "6c", 0, 0, 0.4326], ["Pd", "3a", 0, 0, 0], ["Al", "6c", 0, 0, 0.0477], ["Al", "6c", 0, 0, 0.1842], ["Al", "6c", 0, 0, 0.3192], ["Si", "6c", 0, 0, 0.1365], ["Si", "6c", 0, 0, 0.2696]], "relaxed_in": "r²SCAN", "starting_structure": "a guess, made by putting other elements into another crystal's structure, and relaxing or resizing it with learned potentials"}, "ground_state": {"method": "r²SCAN", "program": "our DFT code", "energy_above_hull_meV_per_atom": 0, "magnetic_order": "none"}, "notes_on_the_results": {"notes": ["Within 1.5 eV of the Fermi level the density of states, per eV and atom and averaged over about 0.1 eV, is highest (0.90) at the upper end of that range. Within 1.5 eV of the Fermi level it is lowest (0.21) at −0.50 eV."]}, "run_times": {"this_property": ["Our DFT code, r²SCAN single point with density of states (13 atoms, 10×10×10 k-mesh, 18×18×18 k-mesh for the density of states): 66 s on 16 vCPUs (AMD EPYC)."]}}